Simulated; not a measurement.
{"formula": "La3Zn2As6", "space_group": "C2/m", "property": "Bader charges", "method": {"name": "r²SCAN, with Bader's analysis of the density", "program": "our DFT code", "known_error": "In our tests on over 100 crystals, our DFT code's and VASP's mean charges of an element differed by 0.01 e in the median, and by about 0.3 e at most, in perchlorates, where our DFT code's match a calculation with all the electrons."}, "notes": ["Sites are numbered by element in the order of the structure's list, and are given only where an element's atoms differ by 0.05 e or more.", "A Bader charge is not an oxidation state: in a salt it's usually smaller, and in an alloy it also counts how the atoms share the space.", "Our own script averages the atoms' charges, and gives any maximum of the density on a bond between two like atoms of a non-metal or metalloid to those atoms.", "Electrons between the atoms, as in an electride, count as an atom's unless the density has a maximum there."], "structure": {"cell": {"a": 21.079, "b": 4.056, "c": 12.24, "beta": 101.16}, "sites": [["La", "4i", 0.113, 0, 0.8668], ["La", "4i", 0.1142, 0, 0.5428], ["La", "4i", 0.1155, 0, 0.2049], ["Zn", "4i", 0.2514, 0, 0.0962], ["Zn", "4i", 0.2515, 0, 0.4039], ["As", "2a", 0, 0, 0], ["As", "2d", 0, 0.5, 0.5], ["As", "4i", 0.002, 0, 0.3344], ["As", "4i", 0.3218, 0, 0.605], ["As", "4i", 0.3223, 0, 0.9434], ["As", "4i", 0.3279, 0, 0.2753], ["As", "4i", 0.4983, 0, 0.833]], "relaxed_in": "r²SCAN", "starting_structure": "a guess, made by putting other elements into another crystal's structure, and relaxing or resizing it with learned potentials"}, "values": {"mean_charges_e": {"La": 1.63, "Zn": 0.44, "As": -0.96}, "charges_of_unlike_sites_e": {"As1": -0.68, "As2": -0.68, "As3": -0.68, "As4": -1.25, "As5": -1.25, "As6": -1.22, "As7": -0.69}, "mean_basin_volumes_Å3": {"La": 21.6, "Zn": 15.0, "As": 27.0}}, "ground_state": {"method": "r²SCAN", "program": "our DFT code", "energy_above_hull_meV_per_atom": 16, "magnetic_order": "none"}, "run_times": {"this_property": ["Our DFT code, r²SCAN single point with Bader charges (22 atoms, 192 k-points): 39 s on 16 vCPUs (AMD EPYC)."]}}